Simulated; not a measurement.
{"subject": "Diffusion of Mg in place of Al, with one Al vacancy, along the Σ3 (112)[1-10] symmetric tilt boundary of IrAl (CsCl type)", "series": ["Vacancies, alone or with a guest, diffusing along the Σ3 (112)[1-10] symmetric tilt boundary of IrAl (CsCl type), in which the moving element changes", "Diffusion of Mg in place of Al, with one Al vacancy, along grain boundaries of IrAl (CsCl type), in which the boundary changes"], "method": "Plane-wave PAW r²SCAN, at a cutoff of 570 eV, with no spin–orbit coupling, zero-point energy, tunnelling or entropy. The periodic cell has 160 sites and one defect, 9.9 Å from its images. Its size is fixed, as are the atoms at its second boundary, 12.4 Å away. The perfect crystal's cell has 128 sites, and meshes that are about as dense. The perfect crystal's lowest form was also relaxed in r²SCAN in a cell of 432 sites. That changes its lowest energy by -0.15 eV in r²SCAN, and the segregation energies count from there. PBEsol and RPBE take r²SCAN's change. The perfect crystal's barriers are still the smaller cell's. A learned potential proposed the defect's forms and the hops between them, some of several atoms at once, within about 4.5 Å of the boundary. An optimiser of ours then relaxed on r²SCAN's forces the forms that might be lowest, and the forms and saddles of the lowest routes, aiming at 0.03 eV/Å, on 4 k-points and with a Gaussian smearing of 0.25 eV. Those runs had no spin. It passed by those of the host's hops that the potential, corrected by the case's DFT results, put about 0.3 eV or more under their route's top. Hops in which atoms pass from site to site in a ring round the cell, or that take an antisite about half its width from the rest of the defect, were left out. Each relaxed hop was traced from end to end, in steps that move no atom by more than about 1 Å, so a short one may have no points but its ends and its top. No frequencies were calculated. Each energy is a single point on 27 k-points, with a search for lower electronic states, extrapolated from a smearing of 0.15 eV. There the program solves a few k-points and interpolates to the rest, and the search's trials take a coarser mesh. The other methods are such single points on r²SCAN's deciding structures, on 27 k-points, scaled to their own volume of IrAl: PBEsol (330 eV, lengths × 0.9984) and RPBE (330 eV, lengths × 1.0128). Lengths, charges and moments are r²SCAN's. A route is a chain of hops that carries Mg on without end, at least partly along the named direction, and its migration barrier is its highest point over that defect's lowest form. A guest and its vacancy or extra atom travel together, within about half the cell's width, so routes on which they part are left out. Of the host's atoms only Al was sent from site to site, so forms and routes with antisites weren't sought, though any that turned up count. They could raise or lower the barrier. Each migration barrier counts from the lowest state in its own cell, so where the boundary binds the mover it can have a higher one than the crystal and still carry more.", "known_errors": "In random cases without a gap, a second search, twice as hard and on another potential, changed the easiest direction's value by 0.03 eV on average (2% of the mean value), and by over 0.1 eV in 4 of 32, and the other direction's by 0.02 eV on average (1% of the mean value), and by over 0.1 eV in 3 of 32. In tests, mostly of metals' grain boundaries, a new search in a cell of about twice the area changed the easiest direction's value by 0.15 eV on average (8% of the mean value), and by over 0.1 eV in 7 of 12, and the other direction's by 0.13 eV on average (6% of the mean value), and by over 0.1 eV in 3 of 11. One ordered boundary or interface at 0 K isn't a real one, which is more disordered and has many routes. Perfect IrAl is barely stable against vacancies, and in r²SCAN slightly unstable. ", "lab_check": "Too few measurements could be compared to pass or fail our migration barriers in conducting compounds. The mean error of r²SCAN was 1.56 eV for 3 loosely measured activation energies of guests in films of TiN (205% of their size, with all of ours too high). Such measurements disagree widely, and a film may have open gaps between its grains.", "clean_boundary": {"method": "r²SCAN", "crystal": "CsCl type", "sigma": 3, "disorientation_deg": 60.0, "energy_J_m2": 0.603, "excess_volume_A": 0.17, "work_of_separation_J_m2": 4.16, "roomiest_hole_radius_A": 1.9, "roomiest_hole_radius_in_the_bulk_A": 1.67, "repeat_in_coincidence_cells": 1, "found_by": "A search of 1,282 trials on interatomic potentials, ranked by the learned PET-MAD, varied the grains' slide, the boundary's number of atoms and its repeat, at the crystal's composition. r²SCAN relaxed the lowest candidates, and this is the lowest of those that ended soundly, or the simplest that ties with it."}, "in_the_perfect_crystal": [{"defect": "Mg in place of Al, with one Al vacancy", "searched": {"PET-MAD": {"starts": 20, "forms": 5, "paths": 4}, "r²SCAN": {"forms": 5, "paths": 2}}, "forms": [{"form": "A", "Mg": {"neighbours_A": {"Ir": [2.63, 2.63, 2.63, 2.63, 2.63, 2.64, 2.64, 2.64], "Al": [2.97, 2.97, 2.97, 2.97, 2.99, 2.99]}, "next_atom_beyond_those_A": 4.23, "Voronoi_volume_A3": 13.8, "from_the_nearest_Al_site_A": 0.0, "Bader_charge_e": 1.64}, "emptiest_Al_site_before_it_was_emptied": {"neighbours_A": {"Ir": [2.59, 2.59, 2.59, 2.59, 2.59, 2.59, 2.59, 2.59], "Al": [2.99, 2.99, 2.99, 2.99, 2.99, 2.99]}, "next_atom_beyond_those_A": 4.23, "Voronoi_volume_A3": 13.4}, "nearest_atom_to_that_site_now_A": 2.59, "Mg_to_that_A": 6.69, "over_the_lowest_form_eV": {"r²SCAN": 0.0}}, {"form": "B", "Mg": {"neighbours_A": {"Ir": [2.62, 2.63, 2.63, 2.63, 2.64, 2.64, 2.64, 2.66], "Al": [2.96, 2.96, 2.96, 2.99, 2.99, 2.99]}, "next_atom_beyond_those_A": 4.21, "Voronoi_volume_A3": 13.9, "from_the_nearest_Al_site_A": 0.03, "Bader_charge_e": 1.64}, "emptiest_Al_site_before_it_was_emptied": {"neighbours_A": {"Ir": [2.59, 2.59, 2.59, 2.59, 2.59, 2.59, 2.59, 2.59], "Al": [2.99, 2.99, 2.99, 2.99, 2.99, 2.99]}, "next_atom_beyond_those_A": 4.23, "Voronoi_volume_A3": 13.4}, "nearest_atom_to_that_site_now_A": 2.54, "Mg_to_that_A": 5.16, "over_the_lowest_form_eV": {"r²SCAN": 0.04}}, {"form": "C", "Mg": {"neighbours_A": {"Ir": [2.62, 2.62, 2.64, 2.64, 2.64, 2.64, 2.64, 2.64], "Al": [2.95, 2.95, 2.96, 2.96, 2.98, 2.98]}, "next_atom_beyond_those_A": 4.21, "Voronoi_volume_A3": 13.8, "from_the_nearest_Al_site_A": 0.02, "Bader_charge_e": 1.64}, "emptiest_Al_site_before_it_was_emptied": {"neighbours_A": {"Ir": [2.59, 2.59, 2.59, 2.59, 2.59, 2.59, 2.59, 2.59], "Al": [2.99, 2.99, 2.99, 2.99, 2.99, 2.99]}, "next_atom_beyond_those_A": 4.23, "Voronoi_volume_A3": 13.4}, "nearest_atom_to_that_site_now_A": 2.58, "Mg_to_that_A": 4.22, "over_the_lowest_form_eV": {"r²SCAN": 0.06}}, {"form": "D", "Mg": {"neighbours_A": {"Ir": [2.61, 2.61, 2.61, 2.61, 2.66, 2.66, 2.66, 2.66], "Al": [2.96, 2.96, 2.96, 2.96, 3.03]}, "next_atom_beyond_those_A": 4.14, "Voronoi_volume_A3": 14.2, "from_the_nearest_Al_site_A": 0.06, "Bader_charge_e": 1.63}, "emptiest_Al_site_before_it_was_emptied": {"neighbours_A": {"Ir": [2.59, 2.59, 2.59, 2.59, 2.59, 2.59, 2.59, 2.59], "Al": [2.99, 2.99, 2.99, 2.99, 2.99, 2.99]}, "next_atom_beyond_those_A": 4.23, "Voronoi_volume_A3": 13.4}, "nearest_atom_to_that_site_now_A": 2.6, "Mg_to_that_A": 2.94, "over_the_lowest_form_eV": {"r²SCAN": 0.25}}], "main_hops": [{"hop": 1, "between_forms": ["D", "D"], "atoms_that_move_A": [["Mg", 2.88]], "Mg_at_the_top": {"neighbours_A": {"Ir": [2.36, 2.36, 2.36, 2.36]}, "next_atom_beyond_those_A": 3.29, "Voronoi_volume_A3": 17.8, "Bader_charge_e": 1.58}, "top_over_its_two_ends_eV": {"r²SCAN": [2.63, 2.63]}, "top_over_the_lowest_form_eV": {"r²SCAN": 2.88}}], "lowest_route_in_any_direction": {"hops_in_a_repeat": 5, "repeat_A": 2.99, "highest_hop": 1, "migration_barrier_eV": {"r²SCAN": 2.88, "PBEsol": 2.78, "RPBE": 2.56}}}], "at_the_boundary": [{"defect": "Mg in place of Al, with one Al vacancy", "searched": {"PET-MAD": {"starts": 76, "forms": 54, "paths": 94}, "r²SCAN": {"forms": 15, "paths": 7, "further_tops_looked_at": 3}}, "forms": [{"form": "A", "Mg": {"height_A": 0.73, "neighbours_A": {"Ir": [2.63, 2.63, 2.7, 2.7, 2.88, 2.89, 3.14, 3.31, 3.34], "Al": [2.83, 2.83, 3.19, 3.2, 3.41]}, "next_atom_beyond_those_A": 3.96, "Voronoi_volume_A3": 17.7, "from_the_nearest_Al_site_A": 0.6, "Bader_charge_e": 1.64}, "emptiest_Al_site_before_it_was_emptied": {"height_A": 1.33, "neighbours_A": {"Ir": [2.58, 2.58, 2.58, 2.58, 2.61, 2.65, 2.65], "Al": [2.67, 2.95, 2.95, 2.98, 3.03, 3.03]}, "next_atom_beyond_those_A": 3.73, "Voronoi_volume_A3": 13.9}, "nearest_atom_to_that_site_now_A": 2.06, "Mg_to_that_A": 2.06, "over_the_lowest_form_eV": {"r²SCAN": 0.0}}, {"form": "B", "Mg": {"height_A": 0.04, "neighbours_A": {"Ir": [2.65, 2.66, 2.68, 2.7, 2.71, 2.71, 2.71, 2.74], "Al": [2.88, 2.96, 3.01, 3.03, 3.07]}, "next_atom_beyond_those_A": 4.1, "Voronoi_volume_A3": 15.0, "from_the_nearest_Al_site_A": 0.06, "Bader_charge_e": 1.63}, "emptiest_Al_site_before_it_was_emptied": {"height_A": 1.33, "neighbours_A": {"Ir": [2.58, 2.58, 2.58, 2.58, 2.61, 2.65, 2.65], "Al": [2.67, 2.95, 2.95, 2.98, 3.03, 3.03]}, "next_atom_beyond_those_A": 3.73, "Voronoi_volume_A3": 13.9}, "nearest_atom_to_that_site_now_A": 2.31, "Mg_to_that_A": 2.99, "over_the_lowest_form_eV": {"r²SCAN": 0.31}}, {"form": "C", "Mg": {"height_A": 1.29, "neighbours_A": {"Ir": [2.62, 2.64, 2.64, 2.65, 2.65, 2.66, 2.71], "Al": [2.65, 2.95, 2.96, 2.97, 2.99, 3.0]}, "next_atom_beyond_those_A": 3.68, "Voronoi_volume_A3": 14.3, "from_the_nearest_Al_site_A": 0.06, "Bader_charge_e": 1.62}, "emptiest_Al_site_before_it_was_emptied": {"height_A": 1.33, "neighbours_A": {"Ir": [2.58, 2.58, 2.58, 2.58, 2.61, 2.65, 2.65], "Al": [2.67, 2.95, 2.95, 2.98, 3.03, 3.03]}, "next_atom_beyond_those_A": 3.73, "Voronoi_volume_A3": 13.9}, "nearest_atom_to_that_site_now_A": 2.31, "Mg_to_that_A": 4.99, "over_the_lowest_form_eV": {"r²SCAN": 0.37}}, {"form": "D", "Mg": {"height_A": 1.26, "neighbours_A": {"Ir": [2.64, 2.65, 2.65, 2.65, 2.68, 2.71, 2.73], "Al": [2.67, 2.96, 2.96, 2.98, 2.99, 3.01]}, "next_atom_beyond_those_A": 3.63, "Voronoi_volume_A3": 14.6, "from_the_nearest_Al_site_A": 0.09, "Bader_charge_e": 1.62}, "emptiest_Al_site_before_it_was_emptied": {"height_A": 2.49, "neighbours_A": {"Ir": [2.55, 2.55, 2.58, 2.6, 2.62, 2.62, 2.63, 2.63], "Al": [2.95, 2.95, 3.01, 3.01, 3.02, 3.06]}, "next_atom_beyond_those_A": 4.23, "Voronoi_volume_A3": 13.5}, "nearest_atom_to_that_site_now_A": 2.55, "Mg_to_that_A": 4.65, "over_the_lowest_form_eV": {"r²SCAN": 0.65}}, {"form": "E", "Mg": {"height_A": 0.04, "neighbours_A": {"Ir": [2.64, 2.66, 2.67, 2.67, 2.68, 2.72, 2.73, 2.73], "Al": [3.0, 3.0, 3.01, 3.01, 3.08]}, "next_atom_beyond_those_A": 4.2, "Voronoi_volume_A3": 15.0, "from_the_nearest_Al_site_A": 0.04, "Bader_charge_e": 1.63}, "emptiest_Al_site_before_it_was_emptied": {"height_A": 2.49, "neighbours_A": {"Ir": [2.55, 2.55, 2.58, 2.6, 2.62, 2.62, 2.63, 2.63], "Al": [2.95, 2.95, 3.01, 3.01, 3.02, 3.06]}, "next_atom_beyond_those_A": 4.23, "Voronoi_volume_A3": 13.5}, "nearest_atom_to_that_site_now_A": 2.57, "Mg_to_that_A": 3.03, "over_the_lowest_form_eV": {"r²SCAN": 0.77}}, {"form": "F", "Mg": {"height_A": 1.27, "neighbours_A": {"Ir": [2.61, 2.62, 2.67, 2.68, 2.69, 2.72, 2.74], "Al": [2.62, 2.94, 2.96, 2.99, 3.04]}, "next_atom_beyond_those_A": 3.6, "Voronoi_volume_A3": 15.1, "from_the_nearest_Al_site_A": 0.11, "Bader_charge_e": 1.62}, "emptiest_Al_site_before_it_was_emptied": {"height_A": 0.0, "neighbours_A": {"Ir": [2.59, 2.59, 2.66, 2.66, 2.67, 2.67, 2.67, 2.67], "Al": [3.03, 3.03, 3.03, 3.03, 3.06, 3.06]}, "next_atom_beyond_those_A": 4.23, "Voronoi_volume_A3": 14.3}, "nearest_atom_to_that_site_now_A": 2.59, "Mg_to_that_A": 2.92, "over_the_lowest_form_eV": {"r²SCAN": 1.06}}, {"form": "G", "Mg": {"height_A": 2.45, "neighbours_A": {"Ir": [2.6, 2.6, 2.62, 2.65, 2.66, 2.68, 2.68, 2.7], "Al": [2.93, 2.93, 2.98, 2.98, 3.04]}, "next_atom_beyond_those_A": 4.17, "Voronoi_volume_A3": 14.3, "from_the_nearest_Al_site_A": 0.06, "Bader_charge_e": 1.63}, "emptiest_Al_site_before_it_was_emptied": {"height_A": 0.0, "neighbours_A": {"Ir": [2.59, 2.59, 2.66, 2.66, 2.67, 2.67, 2.67, 2.67], "Al": [3.03, 3.03, 3.03, 3.03, 3.06, 3.06]}, "next_atom_beyond_those_A": 4.23, "Voronoi_volume_A3": 14.3}, "nearest_atom_to_that_site_now_A": 2.61, "Mg_to_that_A": 3.0, "over_the_lowest_form_eV": {"r²SCAN": 1.15}}], "main_hops": [{"hop": 1, "between_forms": ["F", "B"], "atoms_that_move_A": [["Mg", 2.88]], "Mg_at_the_top": {"height_A": 0.62, "neighbours_A": {"Ir": [2.41, 2.46, 2.48, 2.74], "Al": [2.49]}, "next_atom_beyond_those_A": 3.17, "Voronoi_volume_A3": 18.3, "Bader_charge_e": 1.59}, "top_over_its_two_ends_eV": {"r²SCAN": [1.35, 2.1]}, "top_over_the_lowest_form_eV": {"r²SCAN": 2.41}}, {"hop": 2, "between_forms": ["D", "C"], "atoms_that_move_A": [["Al", 2.82]], "Al_at_the_top": {"height_A": 1.81, "neighbours_A": {"Ir": [2.31, 2.31, 2.34, 2.35]}, "next_atom_beyond_those_A": 3.22, "Voronoi_volume_A3": 17.4, "Bader_charge_e": 2.15}, "top_over_its_two_ends_eV": {"r²SCAN": [1.87, 2.15]}, "top_over_the_lowest_form_eV": {"r²SCAN": 2.52}}, {"hop": 3, "between_forms": ["E", "G"], "atoms_that_move_A": [["Mg", 2.97]], "Mg_at_the_top": {"height_A": 1.27, "neighbours_A": {"Ir": [2.39, 2.4, 2.4, 2.41]}, "next_atom_beyond_those_A": 3.21, "Voronoi_volume_A3": 18.6, "Bader_charge_e": 1.58}, "top_over_its_two_ends_eV": {"r²SCAN": [2.59, 2.21]}, "top_over_the_lowest_form_eV": {"r²SCAN": 3.36}}], "lowest_route_along_[1-10]": {"hops_in_a_repeat": 12, "repeat_A": {"[1-10]": 4.24, "[11-1]": 0.0}, "highest_hop": 2, "migration_barrier_eV": {"r²SCAN": 2.52, "PBEsol": 2.48, "RPBE": 2.28}}, "lowest_route_along_[11-1]": {"hops_in_a_repeat": 13, "repeat_A": {"[1-10]": 0.0, "[11-1]": 5.18}, "highest_hop": 3, "migration_barrier_eV": {"r²SCAN": 3.36, "PBEsol": 3.3, "RPBE": 3.03}}}], "result": {"in the perfect crystal": {"migration_barrier_eV": {"r²SCAN": 2.88, "PBEsol": 2.78, "RPBE": 2.56}}, "along [1-10]": {"migration_barrier_eV": {"r²SCAN": 2.52, "PBEsol": 2.48, "RPBE": 2.28}}, "along [11-1]": {"migration_barrier_eV": {"r²SCAN": 3.36, "PBEsol": 3.3, "RPBE": 3.03}}, "segregation_energy_eV_negative_if_bound": {"r²SCAN": 0.47, "PBEsol": 0.43, "RPBE": 0.4}, "easiest_top_over_the_lowest_state_in_the_perfect_crystal_eV": {"r²SCAN": 2.99, "PBEsol": 2.9, "RPBE": 2.68}, "easiest_direction_less_the_perfect_crystal_eV": {"r²SCAN": -0.37, "PBEsol": -0.3, "RPBE": -0.28}, "agreement": "The methods agree on the sign. In r²SCAN, PBEsol and RPBE the migration barrier is lower along the boundary. They span 0.09 eV, or 24% of the largest.", "with_the_segregation_energy_counted": {"about": "That difference plus the segregation energy is the change in the activation energy of the flux that this defect carries, while it's dilute and in equilibrium with the perfect crystal. A strongly bound one soon fills its sites, and then gains less. Another defect may carry more.", "easiest_direction_less_the_perfect_crystal_eV": {"r²SCAN": 0.11, "PBEsol": 0.12, "RPBE": 0.13}, "agreement": "The methods agree on the sign. In r²SCAN, PBEsol and RPBE that flux has a higher activation energy along the boundary. They span 0.02 eV, or 15% of the largest."}, "log10_rates": {"about": "The common logarithm of (kT/h) exp(−E/kT), per second, with that migration barrier as E. The prefactor is assumed, and entropies and correlation are left out, so it may be off by a few powers of ten. It's for a defect that is already there.", "at_100_C": {"easiest direction": {"r²SCAN": -21.1, "PBEsol": -20.6, "RPBE": -17.9, "spread": 3.2}, "perfect crystal": {"r²SCAN": -26.0, "PBEsol": -24.7, "RPBE": -21.7, "spread": 4.3}}, "at_400_C": {"easiest direction": {"r²SCAN": -5.7, "PBEsol": -5.4, "RPBE": -3.9, "spread": 1.8}, "perfect crystal": {"r²SCAN": -8.4, "PBEsol": -7.7, "RPBE": -6.0, "spread": 2.4}}}}, "structures": {"of": "Mg in place of Al, with one Al vacancy, at the boundary, relaxed in r²SCAN", "cell_A": [[8.4672, 5.1851, 0.0], [-8.4672, 5.1851, 0.0], [0.0, 0.0, 24.7844]], "boundary_at_z_A": 12.39, "symbols": "Ir Ir Ir Ir Ir Ir Ir Ir Ir Ir Ir Ir Al Al Al Al Al Al Al Al Al Al Al Al Ir Ir Ir Ir Ir Ir Ir Ir Ir Ir Ir Ir Ir Ir Ir Ir Ir Ir Ir Ir Ir Ir Ir Ir Ir Ir Ir Ir Ir Ir Ir Ir Ir Ir Ir Ir Ir Ir Ir Ir Ir Ir Ir Ir Ir Ir Ir Ir Ir Ir Ir Ir Ir Ir Ir Ir Ir Ir Ir Ir Ir Ir Ir Ir Ir Ir Ir Ir Al Al Al Al Al Al Al Al Al Al Al Al Al Al Al Al Al Al Al Al Al Al Al Al Al Al Al Al Al Al Al Al Al Al Al Al Al Al Al Al Al Al Al Al Al Al Al Al Al Al Al Al Al Al Al Al Al Al Al Al Al Al Al Al Al Al Mg", "lowest_form_A": [[-2.12, 6.96, 0.0], [-4.23, 8.66, 1.37], [-4.23, 8.66, 23.42], [2.12, 1.78, 0.0], [0.0, 3.48, 1.37], [0.0, 3.48, 23.42], [2.12, 6.96, 0.0], [0.0, 8.66, 1.37], [0.0, 8.66, 23.42], [6.35, 6.96, 0.0], [4.23, 8.66, 1.37], [4.23, 8.66, 23.42], [-2.12, 9.56, 0.0], [-4.23, 6.09, 1.33], [-4.23, 6.09, 23.45], [2.12, 4.37, 0.0], [0.0, 0.9, 1.33], [0.0, 0.9, 23.45], [2.12, 9.56, 0.0], [0.0, 6.09, 1.33], [0.0, 6.09, 23.45], [6.35, 9.56, 0.0], [4.23, 6.09, 1.33], [4.23, 6.09, 23.45], [-2.12, 5.2, 2.53], [-4.24, 6.92, 3.79], [-2.12, 8.64, 4.99], [-4.24, 5.18, 6.2], [-2.11, 6.9, 7.43], [-4.24, 8.62, 8.64], [-2.13, 10.36, 9.9], [-4.24, 6.85, 11.05], [-1.89, 8.54, 12.39], [-4.24, 6.9, 13.72], [-2.13, 10.36, 14.9], [-4.24, 8.62, 16.15], [-2.1, 6.9, 17.36], [-4.24, 5.18, 18.58], [-2.12, 8.64, 19.79], [-4.23, 6.92, 21.0], [-2.12, 5.2, 22.26], [2.12, 0.01, 2.53], [-0.0, 1.73, 3.78], [2.12, 3.46, 4.99], [-0.01, -0.01, 6.2], [2.11, 1.72, 7.43], [-0.0, 3.44, 8.62], [2.12, 5.17, 9.9], [-0.01, 1.72, 11.02], [1.88, 3.36, 12.39], [-0.01, 1.72, 13.77], [2.12, 5.17, 14.9], [-0.01, 3.43, 16.17], [2.1, 1.71, 17.36], [-0.01, -0.01, 18.58], [2.12, 3.46, 19.79], [-0.0, 1.73, 21.0], [2.12, 0.01, 22.26], [2.12, 5.2, 2.53], [-0.0, 6.92, 3.78], [2.12, 8.64, 4.98], [0.0, 5.18, 6.2], [2.12, 6.9, 7.42], [-0.0, 8.62, 8.62], [2.11, 10.36, 9.86], [0.01, 6.9, 11.02], [2.11, 8.6, 12.39], [0.01, 6.91, 13.76], [2.11, 10.36, 14.92], [0.0, 8.62, 16.17], [2.13, 6.9, 17.37], [0.01, 5.18, 18.58], [2.12, 8.64, 19.8], [0.0, 6.92, 21.0], [2.12, 5.2, 22.26], [6.35, 5.2, 2.53], [4.23, 6.92, 3.78], [6.35, 8.64, 4.98], [4.23, 5.18, 6.21], [6.34, 6.9, 7.42], [4.23, 8.63, 8.62], [6.36, 10.36, 9.86], [4.23, 6.93, 11.05], [6.34, 8.6, 12.39], [4.23, 6.92, 13.73], [6.35, 10.36, 14.92], [4.23, 8.63, 16.17], [6.34, 6.9, 17.37], [4.23, 5.19, 18.58], [6.35, 8.64, 19.8], [4.23, 6.92, 21.01], [6.35, 5.2, 22.26], [-2.12, 7.78, 2.5], [-4.24, 9.51, 3.76], [-2.12, 6.05, 4.98], [-4.24, 7.78, 6.24], [-2.13, 9.5, 7.46], [-4.24, 6.04, 8.66], [-2.15, 7.79, 9.94], [-2.12, 6.0, 12.4], [-2.16, 7.81, 14.85], [-4.23, 6.05, 16.12], [-2.13, 9.5, 17.32], [-4.24, 7.78, 18.54], [-2.12, 6.05, 19.8], [-4.24, 9.51, 21.02], [-2.12, 7.78, 22.28], [2.12, 2.6, 2.5], [0.0, 4.33, 3.76], [2.11, 0.86, 4.98], [-0.0, 2.58, 6.21], [2.13, 4.31, 7.46], [-0.03, 0.84, 8.67], [2.14, 2.61, 9.94], [-0.03, 4.31, 11.06], [2.11, 0.82, 12.4], [-0.02, 4.32, 13.74], [2.16, 2.63, 14.85], [-0.04, 0.84, 16.12], [2.13, 4.31, 17.32], [-0.0, 2.58, 18.58], [2.12, 0.86, 19.8], [0.0, 4.33, 21.03], [2.12, 2.6, 22.28], [2.12, 7.78, 2.5], [-0.0, 9.51, 3.76], [2.12, 6.04, 4.98], [0.0, 7.77, 6.21], [2.11, 9.5, 7.44], [0.02, 6.02, 8.67], [2.12, 7.76, 9.91], [0.02, 9.5, 11.06], [2.08, 5.98, 12.42], [0.02, 9.5, 13.74], [2.13, 7.76, 14.88], [0.04, 6.02, 16.12], [2.11, 9.5, 17.35], [0.0, 7.77, 18.58], [2.12, 6.04, 19.81], [-0.0, 9.51, 21.03], [2.12, 7.78, 22.28], [6.35, 7.78, 2.5], [4.23, 9.52, 3.75], [6.35, 6.04, 4.98], [4.23, 7.77, 6.21], [6.35, 9.5, 7.44], [4.23, 6.0, 8.71], [6.34, 7.76, 9.91], [4.23, 9.48, 11.06], [6.38, 5.98, 12.42], [4.23, 9.48, 13.73], [6.33, 7.76, 14.88], [4.23, 6.0, 16.07], [6.35, 9.5, 17.35], [4.23, 7.77, 18.58], [6.35, 6.04, 19.81], [4.23, 9.52, 21.03], [6.35, 7.78, 22.28], [-4.24, 9.49, 11.66]], "top_of_the_easiest_route_A": [[-2.12, 6.96, 0.0], [-4.23, 8.66, 1.37], [-4.23, 8.66, 23.42], [2.12, 1.78, 0.0], [0.0, 3.48, 1.37], [0.0, 3.48, 23.42], [2.12, 6.96, 0.0], [0.0, 8.66, 1.37], [0.0, 8.66, 23.42], [6.35, 6.96, 0.0], [4.23, 8.66, 1.37], [4.23, 8.66, 23.42], [-2.12, 9.56, 0.0], [-4.23, 6.09, 1.33], [-4.23, 6.09, 23.45], [2.12, 4.37, 0.0], [0.0, 0.9, 1.33], [0.0, 0.9, 23.45], [2.12, 9.56, 0.0], [0.0, 6.09, 1.33], [0.0, 6.09, 23.45], [6.35, 9.56, 0.0], [4.23, 6.09, 1.33], [4.23, 6.09, 23.45], [-2.12, 5.2, 2.52], [-4.24, 6.92, 3.77], [-2.12, 8.64, 4.98], [-4.24, 5.18, 6.19], [-2.13, 6.9, 7.4], [-4.25, 8.61, 8.57], [-2.09, 10.36, 9.85], [-4.26, 6.85, 11.0], [-2.27, 8.55, 12.23], [-4.22, 6.9, 13.72], [-2.17, 10.49, 14.99], [-4.23, 8.63, 16.18], [-2.11, 6.9, 17.38], [-4.23, 5.18, 18.59], [-2.12, 8.65, 19.82], [-4.23, 6.92, 21.01], [-2.12, 5.2, 22.26], [2.11, 0.01, 2.52], [-0.01, 1.73, 3.77], [2.11, 3.46, 4.97], [-0.01, -0.0, 6.19], [2.1, 1.71, 7.41], [-0.01, 3.44, 8.62], [2.06, 5.19, 9.83], [-0.0, 1.69, 11.06], [2.03, 3.38, 12.41], [-0.02, 1.71, 13.77], [2.14, 5.15, 14.94], [0.02, 3.43, 16.2], [2.12, 1.71, 17.39], [0.0, 0.0, 18.61], [2.13, 3.45, 19.81], [0.0, 1.74, 21.02], [2.12, 0.01, 22.26], [2.11, 5.2, 2.52], [-0.0, 6.92, 3.78], [2.11, 8.64, 4.97], [-0.01, 5.18, 6.19], [2.11, 6.91, 7.4], [-0.01, 8.63, 8.62], [2.08, 10.34, 9.87], [-0.02, 6.9, 11.0], [2.19, 8.56, 12.36], [0.12, 6.68, 13.65], [2.12, 10.36, 14.93], [0.06, 8.63, 16.27], [2.12, 6.9, 17.38], [0.02, 5.17, 18.59], [2.12, 8.64, 19.81], [0.0, 6.92, 21.02], [2.12, 5.2, 22.26], [6.35, 5.2, 2.52], [4.23, 6.92, 3.77], [6.34, 8.64, 4.97], [4.23, 5.18, 6.19], [6.34, 6.91, 7.4], [4.22, 8.63, 8.6], [6.35, 10.35, 9.86], [4.23, 6.96, 11.01], [6.3, 8.58, 12.38], [4.23, 6.9, 13.75], [6.36, 10.35, 14.91], [4.23, 8.63, 16.17], [6.36, 6.92, 17.4], [4.25, 5.18, 18.61], [6.36, 8.65, 19.82], [4.24, 6.92, 21.02], [6.35, 5.2, 22.27], [-2.12, 7.78, 2.5], [-4.24, 9.52, 3.75], [-2.12, 6.05, 4.96], [-4.25, 7.77, 6.19], [-2.13, 9.5, 7.44], [-4.26, 6.02, 8.65], [-2.14, 7.76, 9.85], [-2.13, 5.99, 12.42], [-4.2, 9.43, 13.77], [-4.21, 6.06, 16.1], [-2.12, 9.47, 17.33], [-4.22, 7.77, 18.58], [-2.11, 6.05, 19.79], [-4.23, 9.51, 21.04], [-2.12, 7.78, 22.28], [2.11, 2.6, 2.49], [-0.01, 4.33, 3.74], [2.11, 0.86, 4.97], [-0.01, 2.59, 6.2], [2.11, 4.31, 7.42], [-0.01, 0.84, 8.66], [2.11, 2.58, 9.92], [-0.02, 4.29, 11.08], [2.13, 0.78, 12.45], [-0.02, 4.18, 13.75], [2.14, 2.56, 14.89], [0.02, 0.83, 16.11], [2.15, 4.3, 17.35], [0.01, 2.58, 18.59], [2.12, 0.86, 19.82], [0.0, 4.33, 21.03], [2.12, 2.6, 22.29], [2.11, 7.78, 2.5], [-0.01, 9.51, 3.75], [2.11, 6.05, 4.97], [-0.01, 7.78, 6.21], [2.1, 9.5, 7.44], [-0.02, 6.04, 8.63], [2.1, 7.78, 9.89], [-0.01, 9.47, 11.29], [2.19, 5.97, 12.36], [-1.06, 8.59, 14.2], [2.08, 7.8, 14.85], [-0.02, 6.05, 16.12], [2.14, 9.52, 17.36], [-0.01, 7.76, 18.61], [2.12, 6.04, 19.81], [0.0, 9.52, 21.04], [2.12, 7.78, 22.29], [6.35, 7.78, 2.5], [4.23, 9.51, 3.75], [6.34, 6.05, 4.97], [4.23, 7.77, 6.2], [6.34, 9.5, 7.43], [4.24, 6.02, 8.66], [6.36, 7.76, 9.9], [4.22, 9.5, 11.06], [6.34, 5.97, 12.41], [4.22, 9.49, 13.73], [6.35, 7.83, 14.89], [4.2, 6.04, 16.16], [6.36, 9.51, 17.35], [4.24, 7.77, 18.59], [6.36, 6.05, 19.82], [4.24, 9.52, 21.03], [6.35, 7.79, 22.29], [-4.31, 9.52, 11.06]]}, "run_times": ["search for forms and paths on the learned potential PET-MAD (159 atoms): 1,141 s on 16 vCPUs (Intel Xeon).", "r²SCAN relaxations of forms, paths and saddles in the DFT code, 8 runs (159 atoms): 16 to 82 s each on one H100.", "force constants on the learned potential PET-MAD, from which DFT's optimiser starts, 7 runs (159 atoms): 49 to 206 s each on 8 vCPUs (AMD EPYC, Intel Xeon).", "search for forms and paths on the learned potential PET-MAD, 8 runs (127 to 159 atoms): 2 to 138 s each on 8 vCPUs (AMD EPYC, Intel Xeon).", "r²SCAN single point, with a search for lower electronic states, in the DFT code, 18 runs (127 to 432 atoms): 37 to 101 s each on one H100.", "PBEsol stresses of the perfect crystal, for its lattice, in the DFT code (2 atoms): 8 s on 16 vCPUs (AMD EPYC).", "PBEsol single point, with a search for lower electronic states, in the DFT code, 6 runs (127 to 159 atoms): 17 to 22 s each on one H100.", "RPBE stresses of the perfect crystal, for its lattice, in the DFT code (2 atoms): 8 s on 16 vCPUs (AMD EPYC).", "RPBE single point, with a search for lower electronic states, in the DFT code, 6 runs (127 to 159 atoms): 19 to 26 s each on one H100.", "r²SCAN single point, with a search for lower electronic states, in the DFT code, 2 runs (128 to 160 atoms): 322 to 694 s each on 16 vCPUs (AMD EPYC).", "PBEsol single point, with a search for lower electronic states, in the DFT code, 2 runs (128 to 160 atoms): 93 to 241 s each on 16 vCPUs (AMD EPYC).", "RPBE single point, with a search for lower electronic states, in the DFT code, 2 runs (128 to 160 atoms): 83 to 266 s each on 16 vCPUs (AMD EPYC).", "r²SCAN relaxations of forms, paths and saddles in the DFT code, 6 runs (127 atoms): 298 to 561 s each on 8 vCPUs (AMD EPYC 9755).", "r²SCAN relaxation (127 atoms): 171 s on 8 vCPUs (AMD EPYC 9755).", "r²SCAN relaxation (431 atoms): 19 s on one H100."]}